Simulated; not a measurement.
{"material": "Pm-3n V₃Sn(111) on R-3m RbTmO₂(0001)", "family": "metals on semiconductors and insulators", "design": {"substrate": "RbTmO2", "film": "V3Sn", "fit": 1}, "method": "One abrupt interface between two stoichiometric slabs in vacuum, at 0 K, with the film strained to the substrate. Indices are on the axes of each space group's standard setting. Each crystal was relaxed beforehand in r²SCAN+rVV10 in VASP. The learned potential PET-MAD ranked its faces and endings, and with D3 chose the arrangement, and but for magnetic metals and some other magnets set the film's thinning and inner displacements and each slab's far face, which DFT holds as they are. r²SCAN+rVV10 in our DFT code (PAW, 480 eV, dipole correction) relaxed up to 6 Å on each side of the interface, and the same atoms of each slab alone, for up to three pairs of endings. The values are those of the pair with the highest work of separation less the cost of its two cuts, which is the potential's less what the bare slabs gain in DFT. Band edges are those of the unstrained bulk crystals in HSE06, plus any spin–orbit shift from r²SCAN in VASP, lined up by the atoms' potentials in each slab's middle, and followed to the interface along any field there.", "check_against_measurements": {"summary": "The barriers were compared with published measurements on 249 pairs, whatever face was measured and with a pair's two barriers related by its measured gap, and were 0.45 eV off for electrons and 0.53 for holes (root mean square), with the largest misses on wide gaps. Their differences between two substrates under one metal beat predicting none, though for electrons only narrowly without the gaps of over 5 eV, but those between two metals on one substrate didn't: they were 0.44 eV off against 0.38, though 70% of those measured at 0.2 eV or more had the right sign. The works were compared with those of 62 pairs, mostly from liquid drops on ceramics or glass and then raised by 28% (the median by which the solid metals' calculated surface energies exceed their liquids' measured surface tensions), and were 0.76 J/m² too high on average, most of all on nitrides, SiC and diamond, and their differences were worse than predicting none (1.04 against 0.54 J/m²). The dipole is unchecked. Where two metals' barriers were calculated to differ by 0.65 eV or more, the measured difference was typically a third of that, so a ranking of metals is the calculation's, and may not hold in real contacts. The 25 electron barriers that were calculated at 0.6 eV or less, with 1.5 eV or more for holes, were 0.5 eV too low on average. About a fifth of the library was added after this comparison: most of its magnets, ordered alloys and semimetals, every crystal of over 24 atoms, and those with Pr, Nd or a noble gas. Eleven electron barriers with those metals, seven of them Cr's, were then 0.77 eV off, or 0.43 without Cr on BN, which was 2.2 eV too low. Three more were stopped unfinished.", "properties": {"electron barrier": {"bar": "missed, with an error in a change of substrate of 0.63 eV, against a bar of 0.40 and 1.31 for predicting no change", "least_change_taken_as_resolved": "0.65 eV"}, "hole barrier": {"bar": "missed, with an error in a change of substrate of 0.80 eV, against a bar of 0.40 and 1.71 for predicting no change", "least_change_taken_as_resolved": "0.8 eV"}}, "failed": {"a barrier's change between two metals on one substrate": "an error of 0.44 eV, against a bar of 0.40 and 0.38 for predicting no change", "work of separation": "an error in a change of 1.04 J/m², against a bar of 0.45 and 0.54 for predicting no change"}}, "known_limit": "Against measurements of liquid metals on crystals with a gap, this method's works of separation did worse than predicting no change. They are those of ideal, clean faces, and can be many times the measured ones, above all on diamond, SiC and nitrides. Where our DFT code holds a lanthanide's 4f shell in the core, it uses pslibrary's PAW files with an added f projector. That projector was set by agreement with VASP, so a repeat in VASP isn't wholly independent.", "warnings": ["The 4f electrons of Tm are held in the core, as for a trivalent atom, by pslibrary's PAW files with an added f projector that was set by agreement with VASP.", "Nothing tests how far the two crystals would react in time, or whether this interface could be grown. Other faces, endings or oxygen contents can give very different values."], "caution": "Some of these results are doubtful; see the notes after them.", "substrate": {"formula": "RbTmO2", "space_group": "R-3m", "lattice_lengths_A": [3.403, 3.403, 19.381], "face": "(0001)", "cells_in_the_ending": 2, "outer_planes_before_relaxing": "Rb, O₂ at 2.1 Å", "on_the_relaxed_bare_face": "each element's outermost atom lies at a depth of 0.0 Å for Rb, 1.8 Å for O and 2.9 Å for Tm", "hse06_gap_eV": 5.12, "r2scan_rvv10_gap_without_spin_orbit_coupling_eV": 4.12, "spin_orbit_coupling_included": true, "bare_ionisation_energy_eV": 2.26, "bare_electron_affinity_eV": -2.85}, "film": {"formula": "V3Sn", "space_group": "Pm-3n", "lattice_lengths_A": [4.928, 4.928, 4.928], "face": "(111)", "cells_in_the_ending": 1, "outer_planes_before_relaxing": "V₃, Sn at 0.7 Å, V₃ at 1.4 Å, Sn at 2.1 Å", "on_the_relaxed_bare_face": "each element's outermost atom lies at a depth of 0.0 Å for V and 0.3 Å for Sn", "note": "The lattice lengths are the unstrained crystal's, and the bare levels the strained film's.", "bare_work_function_eV": 4.01}, "fit": "1 cell of V₃Sn(111) on 4 of RbTmO₂(0001), with [1-10] along [1-210], in 40.1 Å² and 84 atoms; the film is strained by −2.3% and −2.3% in the plane and +3.3% along its normal", "values": {"electron_barrier_eV": 4.33, "hole_barrier_eV": 0.78, "work_of_separation_J_per_m2": 0.36, "shortest_distance_across_A": 3.77, "interface_dipole_eV": 2.53}, "standard_errors": {}, "definitions": {"electron_barrier_eV": "The substrate's conduction edge less the Fermi level.", "hole_barrier_eV": "The Fermi level less the substrate's valence edge.", "work_of_separation_J_per_m2": "The energy to part the interface into two relaxed slabs, with the film still strained.", "shortest_distance_across_A": "The shortest distance between an atom of the substrate and one of the film.", "interface_dipole_eV": "How far joining raises the film's levels against the substrate's, from where a common vacuum level puts them."}, "search": ["the learned potential PET-MAD, with D3's dispersion, relaxed 32 placings of 2 pairs of endings, and has a work of separation of 0.51 J/m² for this one", "RbTmO₂(0001) is made neutral by a partly filled outer plane, and ends, before relaxing and in 2 cells of its face, in Rb, O₂ at 2.1 Å", "V₃Sn ends, before relaxing and in one cell of its face, in V₃, Sn at 0.7 Å, V₃ at 1.4 Å, Sn at 2.1 Å", "the potential has no spin, and was given Y in place of Tm"], "other_endings": ["in the same DFT with V₃Sn ending in Sn, V₃ at 0.7 Å, Sn at 1.4 Å, V₃ at 2.1 Å, which ranks 0.04 J/m² behind: electron barrier 4.34 eV, hole barrier 0.77 eV, dipole +2.96 eV and work of separation 0.41 J/m², with a bare work function of 4.45 eV for V₃Sn and V–Rb nearest across (its joined cell's furthest atom, of Rb, moved 0.29 Å; less sure, for states deep in a bare slab's gap)"], "bonding": "shortest distance across 3.77 Å (V–Rb, the film's atom first); contacts within 1.17 times their covalent radii and 0.7 Å of both atoms' shortest: V–Rb 10.0 per nm² at 3.77–4.16 Å, Sn–Rb 2.5 per nm² at 4.02 Å", "structure": {"cell_A": [[-6.807, 0.0, 0.0], [3.403, -5.895, 0.0], [0.0, 0.0, 48.0]], "symbols": "Rb O O Tm Tm O O Rb Rb O O Tm Tm O O Rb Rb O O Tm Tm O O Rb Rb O O Tm Tm O O Rb Rb O O Tm Tm O O Rb Rb O O Tm Tm O O Rb Sn V V V Sn V V V Sn V V V Sn V V V Sn V V V Sn V V V Sn V V V Sn V V V Sn V V V", "substrate_atoms": 48, "positions_from_the_learned_potential_A": [[-1.83, -3.02, 6.74], [-3.36, -3.9, 8.7], [-1.77, -1.02, 8.59], [0.0, -1.96, 9.7], [-3.42, -1.97, 9.85], [-1.68, -2.93, 10.99], [1.66, -2.97, 10.94], [-1.7, -0.98, 13.04], [-3.4, -3.93, 13.04], [-3.4, -1.96, 15.15], [-0.0, -1.96, 15.15], [-5.1, -2.95, 16.28], [-1.7, -2.95, 16.28], [-1.7, -0.98, 17.4], [-3.4, -3.93, 17.4], [0.0, -1.96, 19.51], [-3.4, -1.96, 19.51], [-1.72, -2.96, 21.5], [-3.37, -5.88, 21.55], [-3.41, -3.94, 22.83], [-1.69, -0.98, 22.68], [-0.04, -1.99, 23.81], [-3.34, -1.93, 23.9], [-1.52, -2.85, 25.82], [-3.53, -0.07, 6.74], [-5.06, -0.96, 8.7], [-0.06, -3.96, 8.59], [1.71, -4.91, 9.7], [-1.71, -4.92, 9.85], [0.02, -5.88, 10.99], [-0.04, -0.02, 10.94], [0.0, -3.93, 13.04], [-5.1, -0.98, 13.04], [-1.7, -4.91, 15.15], [1.7, -4.91, 15.15], [-6.81, -0.0, 16.28], [-3.4, -0.0, 16.28], [0.0, -3.93, 17.4], [-5.1, -0.98, 17.4], [1.7, -4.91, 19.51], [-1.7, -4.91, 19.51], [-3.42, -0.01, 21.49], [-5.07, -2.93, 21.55], [-5.11, -0.99, 22.82], [0.01, -3.93, 22.68], [1.65, -4.94, 23.81], [-1.64, -4.88, 23.9], [0.07, -5.86, 25.8], [-1.5, -4.26, 41.26], [1.12, -4.88, 40.25], [-2.27, -1.7, 40.24], [0.07, -0.33, 40.24], [-4.9, -2.3, 39.81], [-0.58, -5.68, 39.0], [-0.73, -2.76, 39.0], [-3.18, -4.35, 39.0], [-1.5, -0.34, 38.05], [-5.69, -0.88, 37.53], [1.08, -3.69, 37.53], [-3.28, -2.33, 37.53], [-1.49, -4.27, 36.8], [-0.64, -1.81, 35.99], [-4.05, -4.76, 35.99], [-3.2, -0.34, 35.99], [-4.9, -2.3, 35.33], [-2.32, -2.84, 34.59], [-2.31, -5.7, 34.59], [0.16, -4.27, 34.59], [-1.49, -0.33, 33.86], [-4.05, -3.79, 33.21], [-4.03, -0.82, 33.22], [0.19, -2.29, 33.21], [-1.49, -4.27, 32.38], [1.07, -4.87, 31.61], [-2.24, -1.75, 31.62], [0.1, -0.28, 31.6], [-4.9, -2.3, 31.21], [-0.72, -5.79, 30.17], [-0.56, -2.84, 30.18], [-3.19, -4.16, 30.16], [-1.49, -0.35, 29.25], [-5.62, -0.94, 29.04], [1.06, -3.63, 29.07], [-3.33, -2.4, 29.08]], "relaxed_positions_A": [[-1.83, -3.02, 6.74], [-3.36, -3.9, 8.7], [-1.77, -1.02, 8.59], [0.0, -1.96, 9.7], [-3.42, -1.97, 9.85], [-1.68, -2.93, 10.99], [1.66, -2.97, 10.94], [-1.7, -0.98, 13.04], [-3.4, -3.93, 13.04], [-3.4, -1.96, 15.15], [0.0, -1.96, 15.15], [-5.1, -2.95, 16.28], [-1.7, -2.95, 16.28], [-1.7, -0.98, 17.4], [-3.4, -3.93, 17.4], [0.0, -1.96, 19.51], [-3.4, -1.96, 19.51], [-1.73, -2.96, 21.57], [-3.38, -5.88, 21.62], [-3.42, -3.94, 22.8], [-1.7, -0.98, 22.67], [-0.05, -1.99, 23.77], [-3.35, -1.93, 23.85], [-1.6, -2.89, 25.75], [-3.53, -0.07, 6.74], [-5.06, -0.96, 8.7], [-0.06, -3.96, 8.59], [1.71, -4.91, 9.7], [-1.71, -4.92, 9.85], [0.02, -5.88, 10.99], [-0.04, -0.02, 10.94], [0.0, -3.93, 13.04], [-5.1, -0.98, 13.04], [-1.7, -4.91, 15.15], [1.7, -4.91, 15.15], [-6.81, 0.0, 16.28], [-3.4, 0.0, 16.28], [0.0, -3.93, 17.4], [-5.1, -0.98, 17.4], [1.7, -4.91, 19.51], [-1.7, -4.91, 19.51], [-3.43, -0.02, 21.57], [-5.08, -2.93, 21.62], [-5.12, -0.99, 22.8], [0.0, -3.93, 22.67], [1.65, -4.94, 23.76], [-1.65, -4.88, 23.85], [0.1, -5.83, 25.73], [-1.47, -4.26, 41.27], [1.15, -4.87, 40.26], [-2.24, -1.7, 40.25], [0.1, -0.33, 40.25], [-4.87, -2.3, 39.82], [-0.55, -5.67, 39.02], [-0.7, -2.76, 39.01], [-3.15, -4.35, 39.01], [-1.47, -0.33, 38.07], [-5.66, -0.88, 37.54], [1.11, -3.69, 37.54], [-3.24, -2.33, 37.54], [-1.46, -4.26, 36.81], [-0.61, -1.8, 36.01], [-4.01, -4.75, 36.01], [-3.16, -0.34, 36.0], [-4.86, -2.3, 35.34], [-2.28, -2.83, 34.6], [-2.28, -5.69, 34.6], [0.19, -4.27, 34.6], [-1.46, -0.33, 33.85], [-4.01, -3.77, 33.21], [-4.01, -0.83, 33.21], [0.24, -2.31, 33.21], [-1.45, -4.27, 32.39], [1.13, -4.82, 31.58], [-2.26, -1.76, 31.59], [0.17, -0.32, 31.59], [-4.86, -2.3, 31.19], [-0.67, -5.79, 30.21], [-0.53, -2.84, 30.22], [-3.15, -4.17, 30.21], [-1.44, -0.34, 29.26], [-5.66, -1.1, 28.96], [1.33, -3.63, 28.98], [-3.35, -2.22, 29.02]], "largest_force_eV_per_A": 0.049}, "notes_on_the_results": {"warnings": ["Alone, the slab of RbTmO₂ has states deep in its gap, as a face that isn't fully reconstructed does. Its bare levels, the dipole and the work may therefore be far from a real surface's, and so may the line-up where the crystals hardly bond."]}, "run_times": ["structure search with the learned potential PET-MAD and D3 (84 atoms): 169 s on 16 vCPUs (AMD EPYC).", "r²SCAN+rVV10 potentials and edges of a bulk crystal in our DFT code (4 atoms): 5 s on 16 vCPUs (AMD EPYC).", "HSE06 band edges of a bulk crystal in our DFT code (4 atoms): 40 s on 16 vCPUs (AMD EPYC).", "r²SCAN+rVV10 relaxation of a slab in our DFT code, 4 runs (36 to 84 atoms): 78 to 955 s each on 16 vCPUs (AMD EPYC).", "r²SCAN+rVV10 single point of a slab in our DFT code, 4 runs (36 to 84 atoms): 79 to 518 s each on 16 vCPUs (AMD EPYC).", "r²SCAN+rVV10 relaxation of a slab in our DFT code (48 atoms): 183 s on 16 vCPUs (AMD EPYC).", "r²SCAN+rVV10 single point of a slab in our DFT code (48 atoms): 197 s on 16 vCPUs (AMD EPYC)."]}